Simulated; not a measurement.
{"series": "Adsorption of TiBr4 on α-Al₂O₃(0001)", "what_changes": "how the surface is ended", "about": "These values are gathered from the members' own records, and the series may have further members that aren't given here. A pair of members is compared in the methods that have both. The methods disagree on it if two put it in opposite orders, each by more than any stated margin, and it's otherwise too close to tell if one is within that margin. Signs are counted likewise. A percentage is null where the mean size is within the margin. Agreement between methods doesn't show that they're right.", "quantities": [{"quantity": "adsorption energy, in eV", "methods_and_checks": ["Plane-wave PAW DFT, with one adsorbate in a periodic slab's cell. A learned potential proposed the poses, r²SCAN+rVV10 relaxed the best, and the other functionals took its lowest structure, which they relaxed again on metals and left as it was elsewhere, so another form may be lower in them. Each value is for the lowest structure found in which the adsorbate stays whole, counted from the clean slab and the free adsorbate, and is negative for binding. A member that reacted in every start, or in effect in its lowest structure, is missing. Reactions weren't searched for and no barrier was calculated, so a member with no remark on a lower product may be only metastable too. Members can also differ in their cell, as each one's coverage shows, and unlike surfaces in their slab's thickness and in how fully they're ended."], "members": [{"member": "bare α-Al₂O₃(0001)", "note": "0.7 per nm²; Ti bonded to the surface's O at 1.97 Å, with 2 Br–Ti bonds much stretched; its class is unchecked against measurements; its own record has a doubt", "r²SCAN+rVV10": -3.29, "rev-vdW-DF2": -2.98, "RPBE-D3": -3.03, "HSE06-D3": -3.74, "ωB97M-V": -3.38}, {"member": "fluorinated α-Al₂O₃(0001), with 15.3 bridging F per nm²", "note": "0.7 per nm²; no bond to the surface; its class is unchecked against measurements", "r²SCAN+rVV10": -0.38, "rev-vdW-DF2": -0.33, "RPBE-D3": -0.43, "HSE06-D3": -0.62, "ωB97M-V": -0.42}, {"member": "hydroxylated α-Al₂O₃(0001), with 15.3 bridging OH per nm²", "note": "0.7 per nm²; Ti bonded to the surface's O at 2.12 Å, hydrogen-bonded; its class is unchecked against measurements", "r²SCAN+rVV10": -1.51, "rev-vdW-DF2": -1.29, "RPBE-D3": -1.31, "HSE06-D3": -1.92, "ωB97M-V": -1.62}], "agreement": {"margin": 0.05, "all methods": {"on_each_member's_sign": {"agree": 3, "disagree": 0}, "on_each_pair's_order": {"agree": 3, "disagree": 0}}, "rev-vdW-DF2 against r²SCAN+rVV10": {"on_each_member's_sign": {"agree": 3, "disagree": 0}, "on_each_pair's_order": {"agree": 3, "disagree": 0}, "mean_difference": 0.193, "mean_absolute_difference_as_percent_of_the_mean_size": 11.2, "mean_absolute_difference_in_changes_between_members_as_percent_of_their_mean_size": 8.9}, "RPBE-D3 against r²SCAN+rVV10": {"on_each_member's_sign": {"agree": 3, "disagree": 0}, "on_each_pair's_order": {"agree": 3, "disagree": 0}, "mean_difference": 0.137, "mean_absolute_difference_as_percent_of_the_mean_size": 9.8, "mean_absolute_difference_in_changes_between_members_as_percent_of_their_mean_size": 10.7}, "HSE06-D3 against r²SCAN+rVV10": {"on_each_member's_sign": {"agree": 3, "disagree": 0}, "on_each_pair's_order": {"agree": 3, "disagree": 0}, "mean_difference": -0.367, "mean_absolute_difference_as_percent_of_the_mean_size": 21.2, "mean_absolute_difference_in_changes_between_members_as_percent_of_their_mean_size": 7.2}, "ωB97M-V against r²SCAN+rVV10": {"on_each_member's_sign": {"agree": 3, "disagree": 0}, "on_each_pair's_order": {"agree": 3, "disagree": 0}, "mean_difference": -0.08, "mean_absolute_difference_as_percent_of_the_mean_size": 4.6, "mean_absolute_difference_in_changes_between_members_as_percent_of_their_mean_size": 2.4}}}]}